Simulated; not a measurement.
{"formula": "Y6Mn2Ga", "space_group": "Immm", "property": "Bader charges", "method": {"name": "r²SCAN, with Bader's analysis of the density", "program": "our DFT code", "known_error": "In our tests on over 100 crystals, our DFT code's and VASP's mean charges of an element differed by 0.01 e in the median, and by about 0.3 e at most, in perchlorates, where our DFT code's match a calculation with all the electrons."}, "notes": ["Sites are numbered by element in the order of the structure's list, and are given only where an element's atoms differ by 0.05 e or more.", "A Bader charge is not an oxidation state: in a salt it's usually smaller, and in an alloy it also counts how the atoms share the space.", "Our own script averages the atoms' charges, and gives any maximum of the density on a bond between two like atoms of a non-metal or metalloid to those atoms.", "Electrons between the atoms, as in an electride, count as an atom's unless the density has a maximum there.", "The remaining notes are on the crystal's structure and ground state.", "A non-collinear magnetic order, of which none was calculated, may be lower.", "r²SCAN can give a metal moments that are too large, or that the real one lacks, and can choose the wrong order."], "caution": "The crystal's structure or ground state is in some doubt; see the notes after the results.", "structure": {"cell": {"a": 9.696, "b": 9.988, "c": 9.922}, "sites": [["Y", "8l", 0, 0.2185, 0.1779], ["Y", "8m", 0.2994, 0, 0.2433], ["Y", "8n", 0.3197, 0.2697, 0], ["Mn", "4e", 0.1301, 0, 0], ["Mn", "4i", 0, 0, 0.3706], ["Ga", "2b", 0, 0.5, 0.5], ["Ga", "2d", 0.5, 0, 0.5]], "relaxed_in": "r²SCAN", "starting_structure": "a guess, made by putting other elements into another crystal's structure, and relaxing or resizing it with learned potentials"}, "values": {"mean_charges_e": {"Y": 1.02, "Mn": -1.88, "Ga": -2.37}, "charges_of_unlike_sites_e": {"Y1": 1.03, "Y2": 0.92, "Y3": 1.11, "Mn1": -1.75, "Mn2": -2.0, "Ga1": -2.28, "Ga2": -2.47}, "mean_basin_volumes_Å3": {"Y": 22.6, "Mn": 31.9, "Ga": 40.6}}, "ground_state": {"method": "r²SCAN", "program": "our DFT code", "energy_above_hull_meV_per_atom": 81, "magnetic_order": "antiferromagnetic", "kind_of_order_is_decided_in_this_method": false}, "notes_on_the_results": {"notes": ["The remaining notes are on the crystal's structure and ground state.", "The magnetic order is undecided, since the lowest states are too close to rank with confidence.", "In its magnetic order, a distortion shifts atoms by up to 0.03 Å, which is averaged out in the structure that is given."]}, "run_times": {"this_property": ["Our DFT code, r²SCAN single point with Bader charges (36 atoms, 128 k-points, spin-polarised): 5.8 min on 16 vCPUs (Intel Xeon)."]}}